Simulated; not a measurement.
{"material": "Pnma BaH₂(100) on Pbca ZnSb(100)", "family": "junctions of semiconductors and insulators", "design": {"substrate": "ZnSb", "film": "BaH2", "fit": 1}, "method": "One abrupt interface between two stoichiometric slabs in vacuum, at 0 K, with the film strained to the substrate. Indices are on the axes of each space group's standard setting. Each crystal was relaxed beforehand in r²SCAN+rVV10 in VASP. The learned potential PET-MAD ranked its faces and endings, and with D3 chose the arrangement, and but for magnetic metals and some other magnets set the film's thinning and inner displacements and each slab's far face, which DFT holds as they are. r²SCAN+rVV10 in our DFT code (PAW, 480 eV, dipole correction) relaxed up to 6 Å on each side of the interface, and the same atoms of each slab alone, for up to three pairs of endings. The values are those of the pair with the highest work of separation less the cost of its two cuts, which is the potential's less what the bare slabs gain in DFT. Band edges are those of the unstrained bulk crystals in HSE06, plus any spin–orbit shift, lined up by the atoms' potentials in each slab's middle, and followed to the interface along any field there. The spin–orbit shifts of ZnSb and BaH₂ are from r²SCAN in VASP.", "check_against_measurements": {"summary": "The valence offsets were compared with published measurements on 103 pairs, whatever face was measured, and the conduction offsets on 40, many of them derived from measured gaps. They were 0.91 and 0.93 eV off (root mean square). Half of the valence offsets were within 0.38 eV, but 19 missed by over 1 eV, and the worst by 3.9 eV. Sorted afterwards, those with a face that is said to be made neutral by a partly filled plane, or with a warning of a field, did no better than predicting no change, and those with a gap of over 6 eV were about 1.2 eV off. The work and the dipole are unchecked. About a fifth of the library was added after this comparison: most of its magnets, ordered alloys and semimetals, every crystal of over 24 atoms, and those with Pr, Nd or a noble gas.", "properties": {"valence offset": {"bar": "missed, with a mean error in a change of 0.92 eV, against a bar of 0.35 and 1.76 for predicting no change", "least_change_taken_as_resolved": "0.95 eV"}, "conduction offset": {"bar": "missed, with a mean error in a change of 0.70 eV, against a bar of 0.35 and 1.42 for predicting no change", "least_change_taken_as_resolved": "0.95 eV"}}}, "warnings": ["Nothing tests how far the two crystals would react in time, or whether this interface could be grown. Other faces, endings or oxygen contents can give very different values."], "caution": "Some of these results are doubtful; see the notes after them.", "substrate": {"formula": "ZnSb", "space_group": "Pbca", "lattice_lengths_A": [6.194, 7.691, 8.097], "face": "(100)", "cells_in_the_ending": 1, "outer_planes_before_relaxing": "Sb₂, Zn₂ at 0.6 Å, Zn₂ at 1.1 Å, Sb₂ at 1.8 Å", "on_the_relaxed_bare_face": "each element's outermost atom lies at a depth of 0.0 Å for Sb and 1.3 Å for Zn", "hse06_gap_eV": 0.57, "r2scan_rvv10_gap_without_spin_orbit_coupling_eV": 0.43, "spin_orbit_coupling_included": true, "bare_ionisation_energy_eV": 4.74, "bare_electron_affinity_eV": 4.16}, "film": {"formula": "BaH2", "space_group": "Pnma", "lattice_lengths_A": [6.746, 4.127, 7.827], "face": "(100)", "cells_in_the_ending": 1, "outer_planes_before_relaxing": "H, H at 0.8 Å, Ba₂ at 1.5 Å, H at 2.2 Å", "on_the_relaxed_bare_face": "each element's outermost atom lies at a depth of 0.0 Å for H and 0.9 Å for Ba", "note": "The lattice lengths are the unstrained crystal's, and the bare levels the strained film's.", "hse06_gap_eV": 3.79, "r2scan_rvv10_gap_without_spin_orbit_coupling_eV": 3.29, "spin_orbit_coupling_included": true, "bare_ionisation_energy_eV": 5.63, "bare_electron_affinity_eV": 1.84}, "fit": "2 cells of BaH₂(100) on 1 of ZnSb(100), with [001] along [010], in 62.3 Å² and 136 atoms; the film is strained by −1.7% and −1.9% in the plane and +1.1% along its normal", "values": {"valence_offset_eV": -1.91, "conduction_offset_eV": 1.31, "work_of_separation_J_per_m2": 1.04, "shortest_distance_across_A": 1.71, "interface_dipole_eV": -1.01, "alignment": "straddling (type I), with the lower conduction edge in ZnSb and the higher valence edge in ZnSb"}, "standard_errors": {}, "definitions": {"valence_offset_eV": "The film's valence edge less the substrate's.", "conduction_offset_eV": "The film's conduction edge less the substrate's.", "work_of_separation_J_per_m2": "The energy to part the interface into two relaxed slabs, with the film still strained.", "shortest_distance_across_A": "The shortest distance between an atom of the substrate and one of the film.", "interface_dipole_eV": "How far joining raises the film's levels against the substrate's, from where a common vacuum level puts them."}, "search": ["the learned potential PET-MAD, with D3's dispersion, relaxed 32 placings, and has a work of separation of 1.05 J/m² for this one", "ZnSb ends, before relaxing and in one cell of its face, in Sb₂, Zn₂ at 0.6 Å, Zn₂ at 1.1 Å, Sb₂ at 1.8 Å", "BaH₂ ends, before relaxing and in one cell of its face, in H, H at 0.8 Å, Ba₂ at 1.5 Å, H at 2.2 Å"], "other_endings": [], "bonding": "shortest distance across 1.71 Å (H–Zn, the film's atom first); contacts within 1.17 times their covalent radii and 0.7 Å of both atoms' shortest: H–Zn 3.2 per nm² at 1.71 Å, Ba–Sb 9.6 per nm² at 3.49–3.62 Å", "structure": {"cell_A": [[7.692, 0.0, 0.0], [0.0, 8.097, 0.0], [0.0, 0.0, 57.6]], "symbols": "Sb Sb Zn Zn Zn Zn Sb Sb Sb Sb Zn Zn Zn Zn Sb Sb Sb Sb Zn Zn Zn Zn Sb Sb Sb Sb Zn Zn Zn Zn Sb Sb Sb Sb Zn Zn Zn Zn Sb Sb Sb Sb Zn Zn Zn Zn Sb Sb Sb Sb Zn Zn Zn Zn Sb Sb Sb Sb Zn Zn Zn Zn Sb Sb H H Ba Ba H H H H Ba Ba H H H H Ba Ba H H H H Ba Ba H H H H Ba Ba H H H H Ba Ba H H H H Ba Ba H H H H Ba Ba H H H H Ba Ba H H H H Ba Ba H H H H Ba Ba H H H H Ba Ba H H", "substrate_atoms": 64, "positions_from_the_learned_potential_A": [[4.52, 4.88, 6.63], [7.01, 0.85, 6.63], [0.89, 2.4, 7.95], [2.95, 6.44, 7.95], [6.51, 5.24, 8.28], [5.02, 1.19, 8.29], [3.3, 3.21, 8.59], [0.54, 7.26, 8.58], [4.5, 7.26, 10.02], [7.04, 3.21, 10.02], [0.8, 1.01, 10.68], [3.04, 5.05, 10.68], [6.89, 7.06, 11.13], [4.65, 3.01, 11.14], [3.21, 0.89, 11.79], [0.64, 4.93, 11.79], [4.49, 4.93, 13.13], [7.05, 0.89, 13.13], [0.81, 3.02, 13.77], [3.04, 7.07, 13.77], [6.88, 5.07, 14.25], [4.65, 1.02, 14.25], [3.21, 3.16, 14.89], [0.64, 7.21, 14.89], [4.49, 7.21, 16.23], [7.05, 3.16, 16.23], [0.81, 1.02, 16.87], [3.04, 5.07, 16.87], [6.88, 7.07, 17.35], [4.65, 3.02, 17.35], [3.21, 0.89, 17.99], [0.64, 4.93, 17.99], [4.49, 4.93, 19.32], [7.05, 0.89, 19.32], [0.81, 3.02, 19.96], [3.04, 7.07, 19.96], [6.88, 5.07, 20.44], [4.65, 1.02, 20.44], [3.21, 3.16, 21.08], [0.64, 7.21, 21.08], [4.49, 7.21, 22.42], [7.05, 3.16, 22.42], [0.81, 1.02, 23.06], [3.04, 5.07, 23.06], [6.88, 7.07, 23.54], [4.65, 3.02, 23.54], [3.21, 0.89, 24.18], [0.64, 4.93, 24.18], [4.48, 4.95, 25.49], [7.04, 0.9, 25.49], [0.8, 3.03, 26.17], [3.05, 7.08, 26.17], [6.88, 5.08, 26.61], [4.65, 1.05, 26.61], [3.21, 3.19, 27.25], [0.64, 7.23, 27.24], [4.48, 7.24, 28.65], [7.03, 3.17, 28.65], [0.79, 1.03, 29.26], [3.06, 5.09, 29.27], [6.95, 7.03, 29.59], [4.58, 3.01, 29.61], [3.18, 0.93, 30.35], [0.66, 4.94, 30.35], [2.63, 0.81, 50.97], [5.7, 0.82, 50.71], [4.12, 6.89, 50.05], [0.37, 0.81, 49.7], [1.72, 6.88, 49.03], [6.47, 6.88, 48.39], [3.68, 0.81, 47.9], [0.69, 0.81, 47.12], [2.14, 6.89, 46.46], [5.95, 0.81, 46.35], [4.55, 6.88, 45.66], [7.54, 6.88, 44.9], [2.62, 0.82, 44.48], [5.62, 0.82, 43.73], [4.2, 6.89, 43.06], [0.35, 0.82, 42.91], [1.77, 6.89, 42.25], [6.47, 6.89, 41.49], [3.7, 0.81, 41.07], [0.71, 0.81, 40.31], [2.13, 6.88, 39.65], [5.97, 0.81, 39.5], [4.55, 6.88, 38.84], [7.54, 6.88, 38.08], [2.62, 0.82, 37.66], [5.62, 0.82, 36.91], [4.18, 6.9, 36.21], [0.35, 0.83, 36.09], [1.73, 6.9, 35.5], [6.53, 6.91, 34.69], [3.5, 0.77, 34.37], [0.63, 0.85, 33.43], [2.07, 6.88, 32.92], [5.8, 0.81, 32.71], [4.53, 6.84, 32.79], [7.41, 0.31, 30.5], [2.63, 4.86, 50.97], [5.7, 4.87, 50.71], [4.12, 2.84, 50.05], [0.37, 4.86, 49.7], [1.72, 2.84, 49.03], [6.47, 2.84, 48.39], [3.68, 4.86, 47.9], [0.69, 4.86, 47.12], [2.14, 2.84, 46.46], [5.95, 4.86, 46.35], [4.55, 2.83, 45.66], [7.54, 2.83, 44.9], [2.62, 4.86, 44.48], [5.62, 4.87, 43.73], [4.2, 2.85, 43.06], [0.35, 4.87, 42.91], [1.77, 2.84, 42.25], [6.47, 2.85, 41.49], [3.7, 4.86, 41.07], [0.71, 4.85, 40.31], [2.13, 2.83, 39.65], [5.97, 4.85, 39.5], [4.55, 2.83, 38.84], [7.54, 2.83, 38.08], [2.62, 4.86, 37.66], [5.62, 4.87, 36.91], [4.2, 2.84, 36.16], [0.37, 4.87, 36.16], [1.75, 2.85, 35.5], [6.6, 2.83, 34.72], [3.48, 4.9, 34.38], [0.63, 4.89, 33.66], [2.09, 2.92, 32.93], [5.89, 4.85, 32.82], [4.55, 2.85, 33.09], [4.12, 4.37, 30.54]], "relaxed_positions_A": [[4.52, 4.88, 6.63], [7.01, 0.85, 6.63], [0.89, 2.4, 7.95], [2.95, 6.44, 7.95], [6.51, 5.24, 8.28], [5.02, 1.19, 8.29], [3.3, 3.21, 8.59], [0.54, 7.26, 8.58], [4.5, 7.26, 10.02], [7.04, 3.21, 10.02], [0.8, 1.01, 10.68], [3.04, 5.05, 10.68], [6.89, 7.06, 11.13], [4.65, 3.01, 11.14], [3.21, 0.89, 11.79], [0.64, 4.93, 11.79], [4.49, 4.93, 13.13], [7.05, 0.89, 13.13], [0.81, 3.02, 13.77], [3.04, 7.07, 13.77], [6.88, 5.07, 14.25], [4.65, 1.02, 14.25], [3.21, 3.16, 14.89], [0.64, 7.21, 14.89], [4.49, 7.21, 16.23], [7.05, 3.16, 16.23], [0.81, 1.02, 16.87], [3.04, 5.07, 16.87], [6.88, 7.07, 17.35], [4.65, 3.02, 17.35], [3.21, 0.89, 17.99], [0.64, 4.93, 17.99], [4.49, 4.93, 19.32], [7.05, 0.89, 19.32], [0.81, 3.02, 19.96], [3.04, 7.07, 19.96], [6.88, 5.07, 20.44], [4.65, 1.02, 20.44], [3.21, 3.16, 21.08], [0.64, 7.21, 21.08], [4.49, 7.21, 22.42], [7.05, 3.16, 22.42], [0.81, 1.02, 23.06], [3.04, 5.07, 23.06], [6.88, 7.07, 23.54], [4.65, 3.02, 23.54], [3.21, 0.89, 24.18], [0.64, 4.93, 24.18], [4.49, 4.95, 25.5], [7.04, 0.89, 25.51], [0.79, 3.02, 26.16], [3.06, 7.08, 26.18], [6.88, 5.07, 26.62], [4.64, 1.03, 26.64], [3.2, 3.19, 27.26], [0.65, 7.22, 27.25], [4.47, 7.22, 28.68], [7.04, 3.16, 28.66], [0.8, 1.01, 29.26], [3.04, 5.07, 29.27], [6.95, 7.02, 29.59], [4.58, 3.01, 29.62], [3.19, 0.93, 30.36], [0.65, 4.93, 30.37], [2.65, 0.82, 51.04], [5.72, 0.82, 50.77], [4.14, 6.89, 50.11], [0.39, 0.82, 49.76], [1.74, 6.89, 49.09], [6.49, 6.89, 48.46], [3.7, 0.82, 47.96], [0.71, 0.82, 47.18], [2.16, 6.89, 46.53], [5.97, 0.82, 46.42], [4.57, 6.88, 45.72], [7.56, 6.88, 44.96], [2.64, 0.82, 44.54], [5.64, 0.83, 43.79], [4.22, 6.9, 43.12], [0.37, 0.83, 42.97], [1.79, 6.9, 42.31], [6.49, 6.9, 41.55], [3.72, 0.81, 41.13], [0.73, 0.81, 40.37], [2.15, 6.88, 39.71], [5.99, 0.81, 39.56], [4.57, 6.88, 38.9], [7.56, 6.88, 38.14], [2.64, 0.82, 37.73], [5.64, 0.83, 36.97], [4.19, 6.9, 36.31], [0.37, 0.83, 36.16], [1.76, 6.91, 35.54], [6.52, 6.92, 34.7], [3.53, 0.76, 34.4], [0.63, 0.85, 33.46], [2.08, 6.88, 32.99], [5.81, 0.81, 32.79], [4.54, 6.83, 32.71], [7.4, 0.3, 30.5], [2.65, 4.86, 51.04], [5.72, 4.87, 50.77], [4.14, 2.85, 50.11], [0.39, 4.87, 49.76], [1.74, 2.84, 49.09], [6.49, 2.84, 48.46], [3.7, 4.86, 47.96], [0.71, 4.87, 47.18], [2.16, 2.84, 46.53], [5.97, 4.87, 46.42], [4.57, 2.84, 45.72], [7.56, 2.84, 44.96], [2.64, 4.87, 44.54], [5.64, 4.88, 43.79], [4.22, 2.85, 43.12], [0.37, 4.88, 42.97], [1.79, 2.85, 42.31], [6.49, 2.85, 41.55], [3.72, 4.86, 41.13], [0.73, 4.86, 40.37], [2.15, 2.83, 39.71], [5.99, 4.86, 39.56], [4.57, 2.84, 38.9], [7.56, 2.84, 38.14], [2.64, 4.87, 37.73], [5.64, 4.88, 36.97], [4.22, 2.84, 36.25], [0.38, 4.88, 36.23], [1.78, 2.85, 35.55], [6.62, 2.82, 34.74], [3.51, 4.92, 34.4], [0.62, 4.9, 33.7], [2.09, 2.92, 33.01], [5.89, 4.83, 32.9], [4.54, 2.84, 33.17], [4.13, 4.38, 30.54]], "largest_force_eV_per_A": 0.01}, "notes_on_the_results": {"warnings": ["The joined cell has rearranged, moving an atom of H in BaH₂ by 3.8 Å, and another search could end elsewhere.", "The crystals have begun to react or mix, and the values include that. These atoms have lost at least half of their shortest bonds to their own crystal, and are bonded to the other: 1 H of BaH₂ (from Ba to Zn).", "The comparison with measurements had no search of the whole zone, and took every spin–orbit shift from r²SCAN, so it doesn't test how the edges of ZnSb and BaH₂ are found here."]}, "run_times": ["structure search with the learned potential PET-MAD and D3 (136 atoms): 283 s on 16 vCPUs (AMD EPYC).", "r²SCAN+rVV10 potentials and edges of a bulk crystal in our DFT code, 2 runs (12 to 16 atoms): 6 to 7 s each on 16 vCPUs (AMD EPYC).", "HSE06 band edges of a bulk crystal in our DFT code, 2 runs (12 to 16 atoms): 14 to 23 s each on 16 vCPUs (AMD EPYC, Intel Xeon).", "r²SCAN+rVV10 relaxation of a slab in our DFT code, 3 runs (64 to 136 atoms): 47 to 318 s each on 16 vCPUs (AMD EPYC, Intel Xeon).", "r²SCAN+rVV10 single point of a slab in our DFT code, 3 runs (64 to 136 atoms): 89 to 316 s each on 16 vCPUs (AMD EPYC, Intel Xeon).", "HSE06 band edges of ZnSb, at listed points and over the zone, in our DFT code (16 atoms): 21 s on 16 vCPUs (AMD EPYC).", "HSE06 band edges of BaH₂, at listed points and over the zone, in our DFT code (12 atoms): 13 s on 16 vCPUs (Intel Xeon)."]}